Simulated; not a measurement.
{"series": "Pairs of B on a site of Si with a defect on a site of Si in β-Si3N4, at the charge -1", "what_changes": "the partner", "about": "These values are gathered from the members' own records, and the series may have further members that aren't given here. A pair of members is compared in the methods that have both. The methods disagree on it if two put it in opposite orders, each by more than any stated margin, and it's otherwise too close to tell if one is within that margin. Signs are counted likewise. A percentage is null where the mean size is within the margin. Agreement between methods doesn't show that they're right.", "quantities": [{"quantity": "the relaxation volume with the Fermi level tied to the valence band's edge, in Å³", "methods_and_checks": ["Plane-wave PAW DFT, from supercells' stresses, with each method on its own lattice. Against measurements, and as a share of their mean size, HSE06 missed the volumes of 12 dopants in Si, Ge, GaAs and diamond by 20% on average, the pressure shifts of 16 levels in Si, Ge, GaAs and InP by 19%, and the traceless dipoles of 6 defects in Si and diamond by 26%, with every clear sign right. Most of those levels' shifts are largely the band's own. No other host was checked, and so no oxide or nitride."], "members": [{"member": "Al on a site of Si", "HSE06": -2.2, "DD-r²SCAN": -1.9, "r²SCAN": -2.1}, {"member": "B on a site of Si", "HSE06": -13.4, "DD-r²SCAN": -12.9, "r²SCAN": -13.2}, {"member": "C on a site of Si", "note": "In the search this pair lay above its separated parts at every Fermi level, so it isn't bound, and would last only while they can't move.", "HSE06": -18.3, "DD-r²SCAN": -17.7, "r²SCAN": -17.6}, {"member": "Ge on a site of Si", "HSE06": -3.1, "DD-r²SCAN": -2.9, "r²SCAN": -2.9}, {"member": "Hf on a site of Si", "HSE06": 4.8, "DD-r²SCAN": 5.0, "r²SCAN": 5.0}, {"member": "Ti on a site of Si", "HSE06": -0.5, "DD-r²SCAN": -0.2, "r²SCAN": -0.1}], "agreement": {"margin": 0.7, "all methods": {"on_each_member's_sign": {"agree": 5, "disagree": 0, "too_close_to_tell": 1}, "on_each_pair's_order": {"agree": 15, "disagree": 0}}, "DD-r²SCAN against HSE06": {"on_each_member's_sign": {"agree": 5, "disagree": 0, "too_close_to_tell": 1}, "on_each_pair's_order": {"agree": 15, "disagree": 0}, "mean_difference": 0.35, "mean_absolute_difference_as_percent_of_the_mean_size": 5.0, "mean_absolute_difference_in_changes_between_members_as_percent_of_their_mean_size": 1.9}, "r²SCAN against HSE06": {"on_each_member's_sign": {"agree": 5, "disagree": 0, "too_close_to_tell": 1}, "on_each_pair's_order": {"agree": 15, "disagree": 0}, "mean_difference": 0.3, "mean_absolute_difference_as_percent_of_the_mean_size": 4.3, "mean_absolute_difference_in_changes_between_members_as_percent_of_their_mean_size": 2.3}}}]}